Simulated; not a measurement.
{"material": "P4₁2₁2 TeO₂(101) on Fm-3m CdO(100)", "family": "junctions of semiconductors and insulators", "design": {"substrate": "CdO", "film": "TeO2", "fit": 1}, "method": "One abrupt interface between two stoichiometric slabs in vacuum, at 0 K, with the film strained to the substrate. Indices are on the axes of each space group's standard setting. Each crystal was relaxed beforehand in r²SCAN+rVV10 in VASP. The learned potential PET-MAD ranked its faces and endings, and with D3 chose the arrangement, and but for magnetic metals and some other magnets set the film's thinning and inner displacements and each slab's far face, which DFT holds as they are. r²SCAN+rVV10 in our DFT code (PAW, 480 eV, dipole correction) relaxed up to 6 Å on each side of the interface, and the same atoms of each slab alone, for up to three pairs of endings. The values are those of the pair with the highest work of separation less the cost of its two cuts, which is the potential's less what the bare slabs gain in DFT. Band edges are those of the unstrained bulk crystals in HSE06, plus any spin–orbit shift from r²SCAN in VASP, lined up by the atoms' potentials in each slab's middle, and followed to the interface along any field there.", "check_against_measurements": {"summary": "The valence offsets were compared with published measurements on 103 pairs, whatever face was measured, and the conduction offsets on 40, many of them derived from measured gaps. They were 0.91 and 0.93 eV off (root mean square). Half of the valence offsets were within 0.38 eV, but 19 missed by over 1 eV, and the worst by 3.9 eV. Sorted afterwards, those with a face that is said to be made neutral by a partly filled plane, or with a warning of a field, did no better than predicting no change, and those with a gap of over 6 eV were about 1.2 eV off. The work and the dipole are unchecked. About a fifth of the library was added after this comparison: most of its magnets, ordered alloys and semimetals, every crystal of over 24 atoms, and those with Pr, Nd or a noble gas.", "properties": {"valence offset": {"bar": "missed, with a mean error in a change of 0.92 eV, against a bar of 0.35 and 1.76 for predicting no change", "least_change_taken_as_resolved": "0.95 eV"}, "conduction offset": {"bar": "missed, with a mean error in a change of 0.70 eV, against a bar of 0.35 and 1.42 for predicting no change", "least_change_taken_as_resolved": "0.95 eV"}}}, "known_limit": "Our DFT code often warns that a k-mesh, which is shifted off Γ, lacks the crystal's symmetry. For 107 bulk crystals with that warning, the HSE06 gaps were within 0.1 eV of VASP's. Its effect on the slabs is untested.", "warnings": ["Nothing tests how far the two crystals would react in time, or whether this interface could be grown. Other faces, endings or oxygen contents can give very different values."], "caution": "Some of these results are doubtful; see the notes after them.", "substrate": {"formula": "CdO", "space_group": "Fm-3m", "lattice_lengths_A": [4.706, 4.706, 4.706], "face": "(100)", "cells_in_the_ending": 1, "outer_planes_before_relaxing": "CdO, CdO at 2.4 Å", "on_the_relaxed_bare_face": "each element's outermost atom lies at a depth of 0.0 Å for O and 0.0 Å for Cd", "hse06_gap_eV": 0.88, "r2scan_rvv10_gap_without_spin_orbit_coupling_eV": 0.06, "spin_orbit_coupling_included": true, "bare_ionisation_energy_eV": 5.72, "bare_electron_affinity_eV": 4.84}, "film": {"formula": "TeO2", "space_group": "P4_12_12", "lattice_lengths_A": [4.776, 4.776, 7.6], "face": "(101)", "cells_in_the_ending": 1, "outer_planes_before_relaxing": "TeO₂, TeO at 0.9 Å, O at 1.2 Å, TeO at 1.7 Å", "on_the_relaxed_bare_face": "each element's outermost atom lies at a depth of 0.0 Å for O and 0.0 Å for Te", "note": "The lattice lengths are the unstrained crystal's, and the bare levels the strained film's.", "hse06_gap_eV": 4.13, "r2scan_rvv10_gap_without_spin_orbit_coupling_eV": 3.46, "spin_orbit_coupling_included": true, "bare_ionisation_energy_eV": 7.1, "bare_electron_affinity_eV": 2.97}, "fit": "1 cell of TeO₂(101) on 4 of CdO(100), with [010] along [001], in 44.3 Å² and 140 atoms; the film is strained by +4.9% and −1.5% in the plane and −0.6% along its normal", "values": {"valence_offset_eV": -0.8, "conduction_offset_eV": 2.44, "work_of_separation_J_per_m2": 0.76, "shortest_distance_across_A": 2.09, "interface_dipole_eV": 0.57, "alignment": "straddling (type I), with the lower conduction edge in CdO and the higher valence edge in CdO"}, "standard_errors": {}, "definitions": {"valence_offset_eV": "The film's valence edge less the substrate's.", "conduction_offset_eV": "The film's conduction edge less the substrate's.", "work_of_separation_J_per_m2": "The energy to part the interface into two relaxed slabs, with the film still strained.", "shortest_distance_across_A": "The shortest distance between an atom of the substrate and one of the film.", "interface_dipole_eV": "How far joining raises the film's levels against the substrate's, from where a common vacuum level puts them."}, "search": ["the learned potential PET-MAD, with D3's dispersion, relaxed 32 placings, and has a work of separation of 0.67 J/m² for this one", "CdO ends, before relaxing and in one cell of its face, in CdO, CdO at 2.4 Å", "TeO₂ ends, before relaxing and in one cell of its face, in TeO₂, TeO at 0.9 Å, O at 1.2 Å, TeO at 1.7 Å", "TeO₂ is chiral, and the search may have laid it in either hand"], "other_endings": [], "bonding": "shortest distance across 2.09 Å (Te–O, the film's atom first); contacts within 1.17 times their covalent radii and 0.7 Å of both atoms' shortest: Te–O 2.3 per nm² at 2.09 Å, O–Cd 4.5 per nm² at 2.33–2.35 Å", "structure": {"cell_A": [[3.327, 3.327, 0.0], [-6.655, 6.655, 0.0], [0.0, 0.0, 56.0]], "symbols": "Cd O Cd O Cd O Cd O Cd O Cd O Cd O Cd O Cd O Cd O Cd O Cd O Cd O Cd O Cd O Cd O Cd O Cd O Cd O Cd O Cd O Cd O Cd O Cd O Cd O Cd O Cd O Cd O Cd O Cd O Cd O Cd O Cd O Cd O Cd O Cd O Cd O Cd O Cd O Cd O Te O O O Te O O Te O O O Te Te O O O Te O O Te O O O Te Te O O O Te O O Te O O O Te Te O O O Te O O Te O O O Te Te O O O Te O O Te O O O Te", "substrate_atoms": 80, "positions_from_the_learned_potential_A": [[-1.66, 4.99, 6.84], [-0.0, 6.65, 6.83], [-0.0, 6.65, 9.16], [-1.67, 4.99, 9.17], [-1.66, 4.99, 11.5], [-3.33, 3.33, 11.5], [-3.33, 3.33, 13.85], [-1.66, 4.99, 13.85], [-1.66, 4.99, 16.2], [-3.33, 3.33, 16.2], [-3.33, 3.33, 18.56], [-1.66, 4.99, 18.56], [-1.66, 4.99, 20.91], [-3.33, 3.33, 20.91], [-3.33, 3.33, 23.26], [-1.66, 4.99, 23.26], [-1.65, 5.0, 25.58], [-3.37, 3.4, 25.63], [-3.22, 3.26, 28.1], [-1.65, 5.07, 27.83], [-1.66, 8.32, 6.84], [-3.33, 6.65, 6.83], [-3.33, 6.65, 9.16], [-1.67, 8.32, 9.17], [-1.66, 8.32, 11.5], [-3.33, 6.65, 11.5], [-3.33, 6.65, 13.85], [-1.66, 8.32, 13.85], [-1.66, 8.32, 16.2], [-3.33, 6.65, 16.2], [-3.33, 6.65, 18.56], [-1.66, 8.32, 18.56], [-1.66, 8.32, 20.91], [-3.33, 6.65, 20.91], [-3.33, 6.65, 23.26], [-1.66, 8.32, 23.26], [-4.98, 4.99, 25.56], [-3.34, 6.67, 25.62], [-3.27, 6.67, 27.88], [-1.65, 8.18, 28.39], [-4.99, 8.32, 6.84], [-3.33, 9.98, 6.83], [3.32, 3.33, 9.16], [1.66, 1.66, 9.17], [1.66, 1.66, 11.5], [0.0, 0.0, 11.5], [0.0, 0.0, 13.85], [1.66, 1.66, 13.85], [1.66, 1.66, 16.2], [0.0, 0.0, 16.2], [0.0, 0.0, 18.56], [1.66, 1.66, 18.56], [1.66, 1.66, 20.91], [0.0, 0.0, 20.91], [0.0, 0.0, 23.26], [1.66, 1.66, 23.26], [1.65, 1.66, 25.63], [-3.27, 9.91, 25.66], [3.22, 3.39, 28.01], [-4.99, 8.26, 27.97], [1.66, 4.99, 6.84], [-0.0, 3.33, 6.83], [-0.0, 3.33, 9.16], [1.66, 4.99, 9.17], [1.66, 4.99, 11.5], [0.0, 3.33, 11.5], [0.0, 3.33, 13.85], [1.66, 4.99, 13.85], [1.66, 4.99, 16.2], [0.0, 3.33, 16.2], [0.0, 3.33, 18.56], [1.66, 4.99, 18.56], [1.66, 4.99, 20.91], [0.0, 3.33, 20.91], [0.0, 3.33, 23.26], [1.66, 4.99, 23.26], [1.65, 5.0, 25.56], [0.01, 3.31, 25.59], [-0.06, 3.36, 27.92], [1.66, 4.98, 27.81], [-4.03, 7.96, 49.14], [1.69, 3.38, 49.13], [-3.48, 6.12, 49.17], [-1.07, 4.79, 48.59], [-2.87, 4.24, 48.43], [-5.51, 7.69, 47.99], [-2.73, 8.29, 47.72], [0.71, 3.96, 47.65], [-2.09, 2.46, 47.62], [2.43, 3.77, 46.38], [-3.23, 4.82, 46.64], [-5.83, 6.38, 46.4], [-1.84, 5.68, 45.27], [-3.32, 8.23, 45.13], [-0.96, 4.04, 45.06], [0.68, 1.86, 44.56], [-1.18, 2.06, 44.24], [-3.29, 5.63, 44.06], [-0.6, 6.22, 43.62], [-4.17, 8.36, 43.43], [2.26, 3.57, 43.14], [-2.2, 8.66, 42.67], [-1.27, 2.89, 42.56], [-3.89, 4.39, 42.45], [0.06, 3.81, 41.23], [-1.5, 6.37, 41.12], [0.92, 2.11, 41.07], [-4.1, 6.6, 40.53], [-5.95, 6.83, 40.22], [-1.4, 3.75, 40.04], [1.28, 4.34, 39.6], [-2.29, 6.48, 39.42], [-2.51, 8.34, 39.12], [-0.32, 6.78, 38.65], [0.61, 1.01, 38.54], [-2.0, 2.51, 38.43], [-4.71, 8.58, 37.22], [0.38, 4.49, 37.11], [-3.85, 6.88, 37.05], [-2.22, 4.72, 36.51], [-4.07, 4.95, 36.21], [0.48, 1.86, 36.03], [-3.49, 9.11, 35.58], [-0.41, 4.6, 35.38], [-0.59, 6.45, 35.06], [1.56, 4.8, 34.6], [-4.11, 5.81, 34.54], [-0.1, 0.62, 34.4], [-2.83, 6.62, 33.09], [2.33, 2.64, 32.98], [-2.06, 4.93, 32.84], [-0.32, 2.8, 32.33], [-2.21, 2.93, 31.87], [-4.48, 6.56, 32.16], [-1.87, 7.14, 31.19], [1.46, 2.64, 31.31], [1.34, 4.45, 30.84], [-3.14, 9.54, 30.3], [-2.25, 3.74, 30.23], [-4.73, 5.44, 30.35]], "relaxed_positions_A": [[-1.66, 4.99, 6.84], [-0.0, 6.65, 6.83], [-0.0, 6.65, 9.16], [-1.67, 4.99, 9.17], [-1.66, 4.99, 11.5], [-3.33, 3.33, 11.5], [-3.33, 3.33, 13.85], [-1.66, 4.99, 13.85], [-1.66, 4.99, 16.2], [-3.33, 3.33, 16.2], [-3.33, 3.33, 18.56], [-1.66, 4.99, 18.56], [-1.66, 4.99, 20.91], [-3.33, 3.33, 20.91], [-3.33, 3.33, 23.26], [-1.66, 4.99, 23.26], [-1.65, 5.0, 25.58], [-3.36, 3.4, 25.61], [-3.22, 3.26, 28.11], [-1.64, 5.06, 27.81], [-1.66, 8.32, 6.84], [-3.33, 6.65, 6.83], [-3.33, 6.65, 9.16], [-1.67, 8.32, 9.17], [-1.66, 8.32, 11.5], [-3.33, 6.65, 11.5], [-3.33, 6.65, 13.85], [-1.66, 8.32, 13.85], [-1.66, 8.32, 16.2], [-3.33, 6.65, 16.2], [-3.33, 6.65, 18.56], [-1.66, 8.32, 18.56], [-1.66, 8.32, 20.91], [-3.33, 6.65, 20.91], [-3.33, 6.65, 23.26], [-1.66, 8.32, 23.26], [-4.98, 4.98, 25.58], [-3.35, 6.67, 25.62], [-3.28, 6.66, 27.87], [-1.65, 8.19, 28.33], [-4.99, 8.32, 6.84], [-3.33, 9.98, 6.83], [3.32, 3.33, 9.16], [1.66, 1.66, 9.17], [1.66, 1.66, 11.5], [0.0, 0.0, 11.5], [0.0, 0.0, 13.85], [1.66, 1.66, 13.85], [1.66, 1.66, 16.2], [0.0, 0.0, 16.2], [0.0, 0.0, 18.56], [1.66, 1.66, 18.56], [1.66, 1.66, 20.91], [0.0, 0.0, 20.91], [0.0, 0.0, 23.26], [1.66, 1.66, 23.26], [1.64, 1.66, 25.63], [-3.27, 9.91, 25.65], [3.21, 3.39, 28.01], [-5.01, 8.27, 27.95], [1.66, 4.99, 6.84], [-0.0, 3.33, 6.83], [-0.0, 3.33, 9.16], [1.66, 4.99, 9.17], [1.66, 4.99, 11.5], [0.0, 3.33, 11.5], [0.0, 3.33, 13.85], [1.66, 4.99, 13.85], [1.66, 4.99, 16.2], [0.0, 3.33, 16.2], [0.0, 3.33, 18.56], [1.66, 4.99, 18.56], [1.66, 4.99, 20.91], [0.0, 3.33, 20.91], [0.0, 3.33, 23.26], [1.66, 4.99, 23.26], [1.65, 5.0, 25.57], [0.01, 3.31, 25.57], [-0.05, 3.36, 27.93], [1.66, 4.98, 27.8], [-4.04, 7.95, 49.08], [1.69, 3.37, 49.08], [-3.48, 6.11, 49.12], [-1.07, 4.78, 48.54], [-2.87, 4.23, 48.38], [-5.52, 7.67, 47.94], [-2.74, 8.27, 47.66], [0.71, 3.94, 47.6], [-2.09, 2.45, 47.57], [2.43, 3.76, 46.33], [-3.23, 4.81, 46.59], [-5.83, 6.37, 46.35], [-1.85, 5.67, 45.22], [-3.33, 8.22, 45.08], [-0.96, 4.02, 45.01], [0.67, 1.85, 44.51], [-1.19, 2.05, 44.19], [-3.29, 5.62, 44.01], [-0.61, 6.21, 43.57], [-4.18, 8.35, 43.38], [2.26, 3.56, 43.09], [-2.21, 8.65, 42.62], [-1.28, 2.88, 42.5], [-3.89, 4.38, 42.4], [0.06, 3.79, 41.18], [-1.51, 6.36, 41.07], [0.91, 2.1, 41.02], [-4.11, 6.59, 40.47], [-5.96, 6.82, 40.17], [-1.41, 3.74, 39.99], [1.27, 4.33, 39.55], [-2.29, 6.47, 39.36], [-2.51, 8.33, 39.07], [-0.32, 6.76, 38.6], [0.6, 1.0, 38.49], [-2.01, 2.5, 38.38], [-4.71, 8.56, 37.16], [0.38, 4.47, 37.05], [-3.86, 6.87, 37.0], [-2.23, 4.71, 36.46], [-4.07, 4.94, 36.15], [0.47, 1.85, 35.97], [-3.5, 9.1, 35.53], [-0.42, 4.59, 35.34], [-0.6, 6.43, 35.02], [1.55, 4.79, 34.57], [-4.1, 5.79, 34.48], [-0.11, 0.62, 34.37], [-2.84, 6.62, 33.06], [2.3, 2.63, 32.95], [-2.06, 4.95, 32.78], [-0.34, 2.81, 32.29], [-2.23, 2.94, 31.84], [-4.47, 6.55, 32.11], [-1.84, 7.17, 31.17], [1.43, 2.65, 31.29], [1.34, 4.46, 30.82], [-3.14, 9.54, 30.26], [-2.25, 3.74, 30.2], [-4.73, 5.46, 30.32]], "largest_force_eV_per_A": 0.075}, "notes_on_the_results": {"warnings": ["r²SCAN all but closes CdO's gap, so its edges are less sure.", "The slab of TeO₂ carries a field, by which its levels are put 0.13 eV lower at the interface than in its middle. The values are less sure for that."]}, "run_times": ["structure search with the learned potential PET-MAD and D3 (140 atoms): 245 s on 16 vCPUs (Intel Xeon).", "r²SCAN+rVV10 potentials and edges of a bulk crystal in our DFT code, 2 runs (2 to 12 atoms): 5 to 6 s each on 16 vCPUs (AMD EPYC).", "HSE06 band edges of a bulk crystal in our DFT code, 2 runs (2 to 12 atoms): 5 to 10 s each on 16 vCPUs (AMD EPYC).", "r²SCAN+rVV10 relaxation of a slab in our DFT code, 3 runs (60 to 140 atoms): 58 to 583 s each on 16 vCPUs (AMD EPYC).", "r²SCAN+rVV10 single point of a slab in our DFT code, 3 runs (60 to 140 atoms): 28 to 157 s each on 16 vCPUs (AMD EPYC)."]}